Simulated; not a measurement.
{"series": "Thermal ALD on MnP-type RhSi(011) with SiH2Cl2", "what_changes": "the metal's precursor", "about": "These values are gathered from the members' own records, and the series may have further members that aren't given here. A pair of members is compared in the methods that have both. The methods disagree on it if two put it in opposite orders, each by more than any stated margin, and it's otherwise too close to tell if one is within that margin. Signs are counted likewise. A percentage is null where the mean size is within the margin. Agreement between methods doesn't show that they're right.", "quantities": [{"quantity": "the lowest temperature at which the film grows, limited or not, in K"}, {"quantity": "the lowest temperature at which the precursor by itself goes on depositing its metal, or a carbide, nitride, oxide or phosphide of it, in K", "methods_and_checks": ["Our own mean-field simulations of thermal ALD on one face of the film, every 25 °C from 50 to 650 °C, with rate constants from plane-wave DFT: rev-vdW-DF2's structures and vibrations, and each functional's single points. The model has only the film's own surface and buries free carbon only where a quantity says so, so it can miss the decomposition that ends a real window. It assumes that by-products never return, so that an uphill cycle can run, that a dose of Si or B limits itself, and that just one layer of a compound film can react in a cycle, and mixes freely. It also assumes that H and a co-reactant's own species don't crowd the precursor's, though in DFT's layers they do. Many windows rest on that, so a note gives rev-vdW-DF2's value with shared crowding where it differs. Each cycle has its own list of steps, whose choice can change a carbon-bearing precursor's growth hundreds of times, and decide whether there is any. A full layer can jam, since a step's products need their whole size in it, which can give a false lack of growth. Growth counts as the film's where it's near its composition, the precursor doesn't go on depositing with its residues, and no one foreign solid stays favoured, with over one atom a nm² of its foreign elements on the face, through all the doses (in unlimited growth, the precursor's) of the last cycle, or of most of the last ones where they swing. One usually is after some dose, so a real film may be impure. Growth doesn't count as self-limited where a longer dose of the precursor, or of a co-reactant with Al or Zn, was found to raise the deposit steeply, to several layers. All four functionals put every checked deposition from a halide, a carbonyl or RuO4 too far uphill, by about half of its enthalpy's mean size, so a lack of growth, or etching, may be false even where they agree. This model missed our pass mark against published processes (70% of each outcome right, and temperatures within 50 K, better than guessing their median and 75% in order). So did an earlier version, whose cases guided its changes. It ran at its own doses, on flat faces, and is fitted to no case, but wasn't built blind to any. Growth counted, self-limited or not, at any temperature that the paper tried, unless one foreign solid stayed favoured. The figures are rev-vdW-DF2's. Its new cases are too few for a pass. Of 6 processes that grew the metal, it grew it in 3, but all of those are just old cases with one more dose. In 6 that grew an oxide or a nitride, it grew no metal, but nothing else either. For 7 precursors, its temperatures of decomposition were a mean 219 K from the published ones (42% of the absolute temperature; +162 K with its sign), or 120 K (23%; +40 K) if their carbon can become graphite, against 85 K for guessing their median. Many of the published ones are only upper bounds, and one is disputed. On the old cases, which are no test of the changes, it grew the metal in 19 of the 24 that did (RPBE in 4, and rev-vdW-DF2 in 2 if every adsorbate crowds every other), and wrongly in 3 of the 11 that didn't. It was off by 78 K (16%; +58 K) in 18 lowest reported temperatures of growth, against 47 K for guessing, and by 267 K (50%; +255 K) in 8 of decomposition, or 126 K (24%; +37 K) with graphite, against 86 K. Temperatures outside 50 to 650 °C count as those ends, and without graphite 9 of the 15 precursors didn't decompose below 650 °C. Most of the processes that grew the metal burn the ligands of Ru, Rh or Ir, and none confirms the model's growth from a chloride, or of a silicide or an aluminide. The model also missed our pass mark on published processes for Co, Cu, Ni, Pt, W and four nitrides, with no silicide or aluminide among them. They were listed beforehand, but the model was then changed after runs on closely related cycles, and a few weren't calculated. In rev-vdW-DF2 it grew the metal in 13 of 15 that did (7 if every adsorbate crowds every other, and 4 in RPBE), though two of those were only a Cu precursor's own decomposition. The count stayed at 13 until more of nitrogen's steps were added, which made it 14, but that came after these results had been seen, so the gain is no test. It grew the metal in just 2 of 12 more that had been set aside as poorer tests. It grew a conducting nitride in 2 of 10 that did, and only from 450 °C. Of 28 that gave an oxide, another nitride or nothing, it wrongly grew the conductor in 11 (4 with that crowding), and nothing in 14. With O₂ or O₃ as the only co-reactant, all 12 processes of Co, Cu, Ni and W really gave oxides, but it gave the metal in 7. It was off by a mean 122 K (23% of the absolute temperature; +89 K with its sign) in 11 lowest reported temperatures of growth, most of all on the nitrides, against 79 K for guessing their median. In 11 temperatures of decomposition, many only bounds and none on Cu or Ni, it was off by 264 K (51%; +264 K), or 135 K (26%; +84 K) with graphite, against 66 K. Those figures count as 650 °C the 2 that didn't grow below that, and the 7 that didn't decompose (1 with graphite)."], "members": [{"member": "Rh(C2H4)2Cp", "note": "No temperature can be given in rev-vdW-DF2, r²SCAN+rVV10, optB88-vdW and RPBE. The precursor's carbon has no sink in the model's main runs, so any that stays shuts the face, and limits the growth by assumption. A lack of deposition by the precursor alone, or a window's upper end, is therefore no sign that it's stable. In the other limit, if its carbon can also become graphite with no barrier, which may be too easy, the precursor alone first goes on depositing at 600 °C in rev-vdW-DF2."}, {"member": "Rh(CH2CHCH2)(CO)2", "note": "Any metal from the precursor by itself grows at this compound face's rates, though it would soon cover the face, so such growth may be false. The precursor's carbon has no sink in the model's main runs, so any that stays shuts the face, and limits the growth by assumption. A lack of deposition by the precursor alone, or a window's upper end, is therefore no sign that it's stable. In the other limit, if its carbon can also become graphite with no barrier, which may be too easy, the precursor alone first goes on depositing at 300 °C in rev-vdW-DF2.", "r²SCAN+rVV10": 598.0, "optB88-vdW": 598.0, "RPBE": 498.0}, {"member": "Rh(CH2CHCH2)3", "note": "With shared crowding, 598 K. Any metal from the precursor by itself grows at this compound face's rates, though it would soon cover the face, so such growth may be false. As the precursor lands, a ligand already lets go of much of its hold on the metal, so its binding includes that, and its first barriers aren't those of the whole molecule. Whether a search finds such a form is partly chance, and can make similar precursors' binding differ by over 2 eV. The precursor's carbon has no sink in the model's main runs, so any that stays shuts the face, and limits the growth by assumption. A lack of deposition by the precursor alone, or a window's upper end, is therefore no sign that it's stable. In the other limit, if its carbon can also become graphite with no barrier, which may be too easy, the precursor alone first goes on depositing at 300 °C in rev-vdW-DF2.", "r²SCAN+rVV10": 623.0, "optB88-vdW": 623.0, "RPBE": 598.0}, {"member": "Rh(Me-amd)(CO)2", "note": "Any metal from the precursor by itself grows at this compound face's rates, though it would soon cover the face, so such growth may be false. As the precursor lands, a ligand already lets go of much of its hold on the metal, so its binding includes that, and its first barriers aren't those of the whole molecule. Whether a search finds such a form is partly chance, and can make similar precursors' binding differ by over 2 eV. The precursor's carbon has no sink in the model's main runs, so any that stays shuts the face, and limits the growth by assumption. A lack of deposition by the precursor alone, or a window's upper end, is therefore no sign that it's stable."}, {"member": "Rh(acac)(CO)2", "note": "No temperature can be given in r²SCAN+rVV10. Any metal from the precursor by itself grows at this compound face's rates, though it would soon cover the face, so such growth may be false. As the precursor lands, a ligand already lets go of much of its hold on the metal, so its binding includes that, and its first barriers aren't those of the whole molecule. Whether a search finds such a form is partly chance, and can make similar precursors' binding differ by over 2 eV. The precursor's carbon has no sink in the model's main runs, so any that stays shuts the face, and limits the growth by assumption. A lack of deposition by the precursor alone, or a window's upper end, is therefore no sign that it's stable. In the other limit, if its carbon can also become graphite with no barrier, which may be too easy, the precursor alone first goes on depositing at 575 °C in rev-vdW-DF2.", "optB88-vdW": 898.0, "RPBE": 823.0}, {"member": "Rh(acac)3", "note": "No temperature can be given in r²SCAN+rVV10 and RPBE. With shared crowding, 748 K. Any metal from the precursor by itself grows at this compound face's rates, though it would soon cover the face, so such growth may be false. The precursor's carbon has no sink in the model's main runs, so any that stays shuts the face, and limits the growth by assumption. A lack of deposition by the precursor alone, or a window's upper end, is therefore no sign that it's stable. In the other limit, if its carbon can also become graphite with no barrier, which may be too easy, the precursor alone first goes on depositing at 375 °C in rev-vdW-DF2.", "optB88-vdW": 923.0}, {"member": "RhCl3", "note": "Any metal from the precursor by itself grows at this compound face's rates, though it would soon cover the face, so such growth may be false. In rev-vdW-DF2, if it is as volatile as RhI3, RhCl3's dose is over 10,000 times its vapour pressure at 50 to 575 °C, so it would probably just condense there. The model doesn't let it, so any growth there may be false. Near or below the simulated amounts of Cl*, DFT's layers rebuild the face or react, so their saturation is unsure, and a real face may go on reacting.", "r²SCAN+rVV10": 498.0, "RPBE": 348.0}, {"member": "RhCp(CO)2", "note": "No temperature can be given in rev-vdW-DF2, r²SCAN+rVV10, optB88-vdW and RPBE. The precursor's carbon has no sink in the model's main runs, so any that stays shuts the face, and limits the growth by assumption. A lack of deposition by the precursor alone, or a window's upper end, is therefore no sign that it's stable. In the other limit, if its carbon can also become graphite with no barrier, which may be too easy, the precursor alone first goes on depositing at 625 °C in rev-vdW-DF2."}, {"member": "RhF6", "note": "None up to 923 K in rev-vdW-DF2, r²SCAN+rVV10, optB88-vdW and RPBE. Near or below the simulated amounts of F*, DFT's layers rebuild the face or react, so their saturation is unsure, and a real face may go on reacting."}, {"member": "RhH(PF3)4", "note": "None up to 923 K in RPBE. Any metal from the precursor by itself grows at this compound face's rates, though it would soon cover the face, so such growth may be false.", "optB88-vdW": 773.0}, {"member": "[RhCl(CO)2]2", "note": "Any metal from the precursor by itself grows at this compound face's rates, though it would soon cover the face, so such growth may be false. The precursor's carbon has no sink in the model's main runs, so any that stays shuts the face, and limits the growth by assumption. A lack of deposition by the precursor alone, or a window's upper end, is therefore no sign that it's stable. In the other limit, if its carbon can also become graphite with no barrier, which may be too easy, the precursor alone first goes on depositing at 325 °C in rev-vdW-DF2. RhCl3 (which is assumed to be as volatile as RhI3) leaves as fast as its vapour pressure in the model allows at 550 to 625 °C in r²SCAN+rVV10. That rate is an upper bound, and the pressure can be several powers of ten off, so any etching, onset or end of growth there is unsure. Near or below the simulated amounts of Cl*, DFT's layers rebuild the face or react, so their saturation is unsure, and a real face may go on reacting.", "rev-vdW-DF2": 598.0, "optB88-vdW": 623.0}, {"member": "[RhCl(PF3)2]2", "note": "Any metal from the precursor by itself grows at this compound face's rates, though it would soon cover the face, so such growth may be false. Near or below the simulated amounts of Cl*, DFT's layers rebuild the face or react, so their saturation is unsure, and a real face may go on reacting.", "r²SCAN+rVV10": 723.0, "RPBE": 748.0}]}, {"quantity": "the lowest temperature at which one dose of the precursor by itself leaves a C atom a nm² in broken ligands, in K", "methods_and_checks": ["Our own mean-field simulations of thermal ALD on one face of the film, every 25 °C from 50 to 650 °C, with rate constants from plane-wave DFT: rev-vdW-DF2's structures and vibrations, and each functional's single points. The model has only the film's own surface and buries free carbon only where a quantity says so, so it can miss the decomposition that ends a real window. It assumes that by-products never return, so that an uphill cycle can run, that a dose of Si or B limits itself, and that just one layer of a compound film can react in a cycle, and mixes freely. It also assumes that H and a co-reactant's own species don't crowd the precursor's, though in DFT's layers they do. Many windows rest on that, so a note gives rev-vdW-DF2's value with shared crowding where it differs. Each cycle has its own list of steps, whose choice can change a carbon-bearing precursor's growth hundreds of times, and decide whether there is any. A full layer can jam, since a step's products need their whole size in it, which can give a false lack of growth. Growth counts as the film's where it's near its composition, the precursor doesn't go on depositing with its residues, and no one foreign solid stays favoured, with over one atom a nm² of its foreign elements on the face, through all the doses (in unlimited growth, the precursor's) of the last cycle, or of most of the last ones where they swing. One usually is after some dose, so a real film may be impure. Growth doesn't count as self-limited where a longer dose of the precursor, or of a co-reactant with Al or Zn, was found to raise the deposit steeply, to several layers. All four functionals put every checked deposition from a halide, a carbonyl or RuO4 too far uphill, by about half of its enthalpy's mean size, so a lack of growth, or etching, may be false even where they agree. This model missed our pass mark against published processes (70% of each outcome right, and temperatures within 50 K, better than guessing their median and 75% in order). So did an earlier version, whose cases guided its changes. It ran at its own doses, on flat faces, and is fitted to no case, but wasn't built blind to any. Growth counted, self-limited or not, at any temperature that the paper tried, unless one foreign solid stayed favoured. The figures are rev-vdW-DF2's. Its new cases are too few for a pass. Of 6 processes that grew the metal, it grew it in 3, but all of those are just old cases with one more dose. In 6 that grew an oxide or a nitride, it grew no metal, but nothing else either. For 7 precursors, its temperatures of decomposition were a mean 219 K from the published ones (42% of the absolute temperature; +162 K with its sign), or 120 K (23%; +40 K) if their carbon can become graphite, against 85 K for guessing their median. Many of the published ones are only upper bounds, and one is disputed. On the old cases, which are no test of the changes, it grew the metal in 19 of the 24 that did (RPBE in 4, and rev-vdW-DF2 in 2 if every adsorbate crowds every other), and wrongly in 3 of the 11 that didn't. It was off by 78 K (16%; +58 K) in 18 lowest reported temperatures of growth, against 47 K for guessing, and by 267 K (50%; +255 K) in 8 of decomposition, or 126 K (24%; +37 K) with graphite, against 86 K. Temperatures outside 50 to 650 °C count as those ends, and without graphite 9 of the 15 precursors didn't decompose below 650 °C. Most of the processes that grew the metal burn the ligands of Ru, Rh or Ir, and none confirms the model's growth from a chloride, or of a silicide or an aluminide. The model also missed our pass mark on published processes for Co, Cu, Ni, Pt, W and four nitrides, with no silicide or aluminide among them. They were listed beforehand, but the model was then changed after runs on closely related cycles, and a few weren't calculated. In rev-vdW-DF2 it grew the metal in 13 of 15 that did (7 if every adsorbate crowds every other, and 4 in RPBE), though two of those were only a Cu precursor's own decomposition. The count stayed at 13 until more of nitrogen's steps were added, which made it 14, but that came after these results had been seen, so the gain is no test. It grew the metal in just 2 of 12 more that had been set aside as poorer tests. It grew a conducting nitride in 2 of 10 that did, and only from 450 °C. Of 28 that gave an oxide, another nitride or nothing, it wrongly grew the conductor in 11 (4 with that crowding), and nothing in 14. With O₂ or O₃ as the only co-reactant, all 12 processes of Co, Cu, Ni and W really gave oxides, but it gave the metal in 7. It was off by a mean 122 K (23% of the absolute temperature; +89 K with its sign) in 11 lowest reported temperatures of growth, most of all on the nitrides, against 79 K for guessing their median. In 11 temperatures of decomposition, many only bounds and none on Cu or Ni, it was off by 264 K (51%; +264 K), or 135 K (26%; +84 K) with graphite, against 66 K. Those figures count as 650 °C the 2 that didn't grow below that, and the 7 that didn't decompose (1 with graphite)."], "members": [{"member": "Rh(C2H4)2Cp", "note": "None up to 923 K in RPBE. Perhaps lower in rev-vdW-DF2 and r²SCAN+rVV10. The precursor's carbon has no sink in the model's main runs, so any that stays shuts the face, and limits the growth by assumption. A lack of deposition by the precursor alone, or a window's upper end, is therefore no sign that it's stable. In the other limit, if its carbon can also become graphite with no barrier, which may be too easy, the precursor alone first goes on depositing at 600 °C in rev-vdW-DF2.", "rev-vdW-DF2": 323.0, "r²SCAN+rVV10": 323.0}, {"member": "Rh(CH2CHCH2)(CO)2", "note": "Perhaps lower in optB88-vdW. With shared crowding, 498 K. Any metal from the precursor by itself grows at this compound face's rates, though it would soon cover the face, so such growth may be false. The precursor's carbon has no sink in the model's main runs, so any that stays shuts the face, and limits the growth by assumption. A lack of deposition by the precursor alone, or a window's upper end, is therefore no sign that it's stable. In the other limit, if its carbon can also become graphite with no barrier, which may be too easy, the precursor alone first goes on depositing at 300 °C in rev-vdW-DF2.", "rev-vdW-DF2": 348.0, "optB88-vdW": 323.0}, {"member": "Rh(CH2CHCH2)3", "note": "Perhaps lower in rev-vdW-DF2, r²SCAN+rVV10 and optB88-vdW. Any metal from the precursor by itself grows at this compound face's rates, though it would soon cover the face, so such growth may be false. As the precursor lands, a ligand already lets go of much of its hold on the metal, so its binding includes that, and its first barriers aren't those of the whole molecule. Whether a search finds such a form is partly chance, and can make similar precursors' binding differ by over 2 eV. The precursor's carbon has no sink in the model's main runs, so any that stays shuts the face, and limits the growth by assumption. A lack of deposition by the precursor alone, or a window's upper end, is therefore no sign that it's stable. In the other limit, if its carbon can also become graphite with no barrier, which may be too easy, the precursor alone first goes on depositing at 300 °C in rev-vdW-DF2.", "rev-vdW-DF2": 323.0, "r²SCAN+rVV10": 323.0, "optB88-vdW": 323.0, "RPBE": 398.0}, {"member": "Rh(Me-amd)(CO)2", "note": "Perhaps lower in rev-vdW-DF2, r²SCAN+rVV10, optB88-vdW and RPBE. Any metal from the precursor by itself grows at this compound face's rates, though it would soon cover the face, so such growth may be false. As the precursor lands, a ligand already lets go of much of its hold on the metal, so its binding includes that, and its first barriers aren't those of the whole molecule. Whether a search finds such a form is partly chance, and can make similar precursors' binding differ by over 2 eV. The precursor's carbon has no sink in the model's main runs, so any that stays shuts the face, and limits the growth by assumption. A lack of deposition by the precursor alone, or a window's upper end, is therefore no sign that it's stable.", "rev-vdW-DF2": 323.0, "r²SCAN+rVV10": 323.0, "optB88-vdW": 323.0, "RPBE": 323.0}, {"member": "Rh(acac)(CO)2", "note": "Perhaps lower in rev-vdW-DF2, r²SCAN+rVV10, optB88-vdW and RPBE. Any metal from the precursor by itself grows at this compound face's rates, though it would soon cover the face, so such growth may be false. As the precursor lands, a ligand already lets go of much of its hold on the metal, so its binding includes that, and its first barriers aren't those of the whole molecule. Whether a search finds such a form is partly chance, and can make similar precursors' binding differ by over 2 eV. The precursor's carbon has no sink in the model's main runs, so any that stays shuts the face, and limits the growth by assumption. A lack of deposition by the precursor alone, or a window's upper end, is therefore no sign that it's stable. In the other limit, if its carbon can also become graphite with no barrier, which may be too easy, the precursor alone first goes on depositing at 575 °C in rev-vdW-DF2.", "rev-vdW-DF2": 323.0, "r²SCAN+rVV10": 323.0, "optB88-vdW": 323.0, "RPBE": 323.0}, {"member": "Rh(acac)3", "note": "None up to 923 K in RPBE. Perhaps lower in rev-vdW-DF2, r²SCAN+rVV10 and optB88-vdW. Any metal from the precursor by itself grows at this compound face's rates, though it would soon cover the face, so such growth may be false. The precursor's carbon has no sink in the model's main runs, so any that stays shuts the face, and limits the growth by assumption. A lack of deposition by the precursor alone, or a window's upper end, is therefore no sign that it's stable. In the other limit, if its carbon can also become graphite with no barrier, which may be too easy, the precursor alone first goes on depositing at 375 °C in rev-vdW-DF2.", "rev-vdW-DF2": 323.0, "r²SCAN+rVV10": 323.0, "optB88-vdW": 323.0}, {"member": "RhCp(CO)2", "note": "Perhaps lower in rev-vdW-DF2, r²SCAN+rVV10 and optB88-vdW. The precursor's carbon has no sink in the model's main runs, so any that stays shuts the face, and limits the growth by assumption. A lack of deposition by the precursor alone, or a window's upper end, is therefore no sign that it's stable. In the other limit, if its carbon can also become graphite with no barrier, which may be too easy, the precursor alone first goes on depositing at 625 °C in rev-vdW-DF2.", "rev-vdW-DF2": 323.0, "r²SCAN+rVV10": 323.0, "optB88-vdW": 323.0, "RPBE": 748.0}, {"member": "[RhCl(CO)2]2", "note": "None up to 923 K in rev-vdW-DF2, r²SCAN+rVV10, optB88-vdW and RPBE. Any metal from the precursor by itself grows at this compound face's rates, though it would soon cover the face, so such growth may be false. The precursor's carbon has no sink in the model's main runs, so any that stays shuts the face, and limits the growth by assumption. A lack of deposition by the precursor alone, or a window's upper end, is therefore no sign that it's stable. In the other limit, if its carbon can also become graphite with no barrier, which may be too easy, the precursor alone first goes on depositing at 325 °C in rev-vdW-DF2. RhCl3 (which is assumed to be as volatile as RhI3) leaves as fast as its vapour pressure in the model allows at 550 to 625 °C in r²SCAN+rVV10. That rate is an upper bound, and the pressure can be several powers of ten off, so any etching, onset or end of growth there is unsure. Near or below the simulated amounts of Cl*, DFT's layers rebuild the face or react, so their saturation is unsure, and a real face may go on reacting."}]}, {"quantity": "the lowest temperature at which the precursor by itself goes on depositing if its carbon can also become graphite with no barrier, in K", "methods_and_checks": ["Our own mean-field simulations of thermal ALD on one face of the film, every 25 °C from 50 to 650 °C, with rate constants from plane-wave DFT: rev-vdW-DF2's structures and vibrations, and each functional's single points. The model has only the film's own surface and buries free carbon only where a quantity says so, so it can miss the decomposition that ends a real window. It assumes that by-products never return, so that an uphill cycle can run, that a dose of Si or B limits itself, and that just one layer of a compound film can react in a cycle, and mixes freely. It also assumes that H and a co-reactant's own species don't crowd the precursor's, though in DFT's layers they do. Many windows rest on that, so a note gives rev-vdW-DF2's value with shared crowding where it differs. Each cycle has its own list of steps, whose choice can change a carbon-bearing precursor's growth hundreds of times, and decide whether there is any. A full layer can jam, since a step's products need their whole size in it, which can give a false lack of growth. Growth counts as the film's where it's near its composition, the precursor doesn't go on depositing with its residues, and no one foreign solid stays favoured, with over one atom a nm² of its foreign elements on the face, through all the doses (in unlimited growth, the precursor's) of the last cycle, or of most of the last ones where they swing. One usually is after some dose, so a real film may be impure. Growth doesn't count as self-limited where a longer dose of the precursor, or of a co-reactant with Al or Zn, was found to raise the deposit steeply, to several layers. All four functionals put every checked deposition from a halide, a carbonyl or RuO4 too far uphill, by about half of its enthalpy's mean size, so a lack of growth, or etching, may be false even where they agree. This model missed our pass mark against published processes (70% of each outcome right, and temperatures within 50 K, better than guessing their median and 75% in order). So did an earlier version, whose cases guided its changes. It ran at its own doses, on flat faces, and is fitted to no case, but wasn't built blind to any. Growth counted, self-limited or not, at any temperature that the paper tried, unless one foreign solid stayed favoured. The figures are rev-vdW-DF2's. Its new cases are too few for a pass. Of 6 processes that grew the metal, it grew it in 3, but all of those are just old cases with one more dose. In 6 that grew an oxide or a nitride, it grew no metal, but nothing else either. For 7 precursors, its temperatures of decomposition were a mean 219 K from the published ones (42% of the absolute temperature; +162 K with its sign), or 120 K (23%; +40 K) if their carbon can become graphite, against 85 K for guessing their median. Many of the published ones are only upper bounds, and one is disputed. On the old cases, which are no test of the changes, it grew the metal in 19 of the 24 that did (RPBE in 4, and rev-vdW-DF2 in 2 if every adsorbate crowds every other), and wrongly in 3 of the 11 that didn't. It was off by 78 K (16%; +58 K) in 18 lowest reported temperatures of growth, against 47 K for guessing, and by 267 K (50%; +255 K) in 8 of decomposition, or 126 K (24%; +37 K) with graphite, against 86 K. Temperatures outside 50 to 650 °C count as those ends, and without graphite 9 of the 15 precursors didn't decompose below 650 °C. Most of the processes that grew the metal burn the ligands of Ru, Rh or Ir, and none confirms the model's growth from a chloride, or of a silicide or an aluminide. The model also missed our pass mark on published processes for Co, Cu, Ni, Pt, W and four nitrides, with no silicide or aluminide among them. They were listed beforehand, but the model was then changed after runs on closely related cycles, and a few weren't calculated. In rev-vdW-DF2 it grew the metal in 13 of 15 that did (7 if every adsorbate crowds every other, and 4 in RPBE), though two of those were only a Cu precursor's own decomposition. The count stayed at 13 until more of nitrogen's steps were added, which made it 14, but that came after these results had been seen, so the gain is no test. It grew the metal in just 2 of 12 more that had been set aside as poorer tests. It grew a conducting nitride in 2 of 10 that did, and only from 450 °C. Of 28 that gave an oxide, another nitride or nothing, it wrongly grew the conductor in 11 (4 with that crowding), and nothing in 14. With O₂ or O₃ as the only co-reactant, all 12 processes of Co, Cu, Ni and W really gave oxides, but it gave the metal in 7. It was off by a mean 122 K (23% of the absolute temperature; +89 K with its sign) in 11 lowest reported temperatures of growth, most of all on the nitrides, against 79 K for guessing their median. In 11 temperatures of decomposition, many only bounds and none on Cu or Ni, it was off by 264 K (51%; +264 K), or 135 K (26%; +84 K) with graphite, against 66 K. Those figures count as 650 °C the 2 that didn't grow below that, and the 7 that didn't decompose (1 with graphite)."], "members": [{"member": "Rh(C2H4)2Cp", "note": "No temperature can be given in RPBE. The precursor's carbon has no sink in the model's main runs, so any that stays shuts the face, and limits the growth by assumption. A lack of deposition by the precursor alone, or a window's upper end, is therefore no sign that it's stable. In the other limit, if its carbon can also become graphite with no barrier, which may be too easy, the precursor alone first goes on depositing at 600 °C in rev-vdW-DF2.", "rev-vdW-DF2": 873.0, "r²SCAN+rVV10": 923.0, "optB88-vdW": 873.0}, {"member": "Rh(CH2CHCH2)(CO)2", "note": "Any metal from the precursor by itself grows at this compound face's rates, though it would soon cover the face, so such growth may be false. The precursor's carbon has no sink in the model's main runs, so any that stays shuts the face, and limits the growth by assumption. A lack of deposition by the precursor alone, or a window's upper end, is therefore no sign that it's stable. In the other limit, if its carbon can also become graphite with no barrier, which may be too easy, the precursor alone first goes on depositing at 300 °C in rev-vdW-DF2.", "r²SCAN+rVV10": 598.0, "optB88-vdW": 598.0, "RPBE": 498.0}, {"member": "Rh(CH2CHCH2)3", "note": "With shared crowding, 598 K. Any metal from the precursor by itself grows at this compound face's rates, though it would soon cover the face, so such growth may be false. As the precursor lands, a ligand already lets go of much of its hold on the metal, so its binding includes that, and its first barriers aren't those of the whole molecule. Whether a search finds such a form is partly chance, and can make similar precursors' binding differ by over 2 eV. The precursor's carbon has no sink in the model's main runs, so any that stays shuts the face, and limits the growth by assumption. A lack of deposition by the precursor alone, or a window's upper end, is therefore no sign that it's stable. In the other limit, if its carbon can also become graphite with no barrier, which may be too easy, the precursor alone first goes on depositing at 300 °C in rev-vdW-DF2.", "r²SCAN+rVV10": 623.0, "optB88-vdW": 598.0}, {"member": "Rh(Me-amd)(CO)2", "note": "Any metal from the precursor by itself grows at this compound face's rates, though it would soon cover the face, so such growth may be false. As the precursor lands, a ligand already lets go of much of its hold on the metal, so its binding includes that, and its first barriers aren't those of the whole molecule. Whether a search finds such a form is partly chance, and can make similar precursors' binding differ by over 2 eV. The precursor's carbon has no sink in the model's main runs, so any that stays shuts the face, and limits the growth by assumption. A lack of deposition by the precursor alone, or a window's upper end, is therefore no sign that it's stable."}, {"member": "Rh(acac)(CO)2", "note": "No temperature can be given in r²SCAN+rVV10 and optB88-vdW. With shared crowding, 748 K. Any metal from the precursor by itself grows at this compound face's rates, though it would soon cover the face, so such growth may be false. As the precursor lands, a ligand already lets go of much of its hold on the metal, so its binding includes that, and its first barriers aren't those of the whole molecule. Whether a search finds such a form is partly chance, and can make similar precursors' binding differ by over 2 eV. The precursor's carbon has no sink in the model's main runs, so any that stays shuts the face, and limits the growth by assumption. A lack of deposition by the precursor alone, or a window's upper end, is therefore no sign that it's stable. In the other limit, if its carbon can also become graphite with no barrier, which may be too easy, the precursor alone first goes on depositing at 575 °C in rev-vdW-DF2.", "RPBE": 773.0}, {"member": "Rh(acac)3", "note": "No temperature can be given in RPBE. Any metal from the precursor by itself grows at this compound face's rates, though it would soon cover the face, so such growth may be false. The precursor's carbon has no sink in the model's main runs, so any that stays shuts the face, and limits the growth by assumption. A lack of deposition by the precursor alone, or a window's upper end, is therefore no sign that it's stable. In the other limit, if its carbon can also become graphite with no barrier, which may be too easy, the precursor alone first goes on depositing at 375 °C in rev-vdW-DF2.", "r²SCAN+rVV10": 923.0, "optB88-vdW": 923.0}, {"member": "RhCp(CO)2", "note": "The precursor's carbon has no sink in the model's main runs, so any that stays shuts the face, and limits the growth by assumption. A lack of deposition by the precursor alone, or a window's upper end, is therefore no sign that it's stable. In the other limit, if its carbon can also become graphite with no barrier, which may be too easy, the precursor alone first goes on depositing at 625 °C in rev-vdW-DF2.", "rev-vdW-DF2": 898.0, "r²SCAN+rVV10": 923.0, "optB88-vdW": 873.0, "RPBE": 898.0}, {"member": "[RhCl(CO)2]2", "note": "Any metal from the precursor by itself grows at this compound face's rates, though it would soon cover the face, so such growth may be false. The precursor's carbon has no sink in the model's main runs, so any that stays shuts the face, and limits the growth by assumption. A lack of deposition by the precursor alone, or a window's upper end, is therefore no sign that it's stable. In the other limit, if its carbon can also become graphite with no barrier, which may be too easy, the precursor alone first goes on depositing at 325 °C in rev-vdW-DF2. RhCl3 (which is assumed to be as volatile as RhI3) leaves as fast as its vapour pressure in the model allows at 550 to 625 °C in r²SCAN+rVV10. That rate is an upper bound, and the pressure can be several powers of ten off, so any etching, onset or end of growth there is unsure. Near or below the simulated amounts of Cl*, DFT's layers rebuild the face or react, so their saturation is unsure, and a real face may go on reacting.", "rev-vdW-DF2": 598.0, "optB88-vdW": 623.0}]}, {"quantity": "the width of the film's window of self-limited growth up to 400 °C, in K (25 for each temperature in it)"}]}